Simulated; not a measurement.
{"subject": "Diffusion of Si along the Σ3 (111)[1-10] symmetric tilt boundary of Ir (fcc)", "series": ["Solutes and the host's own atoms diffusing along the Σ3 (111)[1-10] symmetric tilt boundary of Ir (fcc), in which the moving element changes", "Diffusion of Si along grain boundaries of Ir (fcc), in which the boundary changes", "Diffusion of Si along the Σ3 (111)[1-10] symmetric tilt boundary of metals, in which the host changes"], "method": "Plane-wave PAW r²SCAN, at a cutoff of 570 eV, with no spin–orbit coupling, zero-point energy, tunnelling or entropy. The periodic cell has 144 sites and one defect, 9.4 Å from its images. Its size is fixed, as are the atoms at its second boundary, 13.3 Å away. The perfect crystal's cell has 108 sites, and meshes that are about as dense. A learned potential proposed the defect's forms and the hops between them, some of several atoms at once, within about 4.5 Å of the boundary. An optimiser of ours then relaxed on r²SCAN's forces the forms that might be lowest, and the forms and saddles of the lowest routes, aiming at 0.03 eV/Å, on 6 k-points and with a Gaussian smearing of 0.25 eV. Those runs had no spin. Hops in which atoms pass from site to site in a ring round the cell were left out. Each relaxed hop was traced from end to end, in steps that move no atom by more than about 1 Å, so a short one may have no points but its ends and its top. No frequencies were calculated. Each energy is a single point on 30 k-points, with a search for lower electronic states, extrapolated from a smearing of 0.15 eV. There the program solves a few k-points and interpolates to the rest, and the search's trials take a coarser mesh. The other methods are such single points on r²SCAN's deciding structures, on 30 k-points, scaled to their own volume of Ir: PBEsol (330 eV, lengths × 0.9959) and RPBE (330 eV, lengths × 1.011). Lengths, charges and moments are r²SCAN's. A route is a chain of hops that carries Si on without end, at least partly along the named direction, and its migration barrier is its highest point over that defect's lowest form. A guest and its vacancy or extra atom travel together, within about half the cell's width, so routes on which they part are left out. Each activation energy counts from the lowest state in its own cell, so where the boundary binds the mover it can have a higher one than the crystal and still carry more. An activation energy adds the cost of forming that defect from the lowest state of Si in the same cell, with the host's atoms taken from or given to the perfect crystal.", "known_errors": "In random cases without a gap, a second search, twice as hard and on another potential, changed the easiest direction's value by 0.03 eV on average (2% of the mean value), and by over 0.1 eV in 4 of 32, and the other direction's by 0.02 eV on average (1% of the mean value), and by over 0.1 eV in 3 of 32. In tests, mostly of metals' grain boundaries, a new search in a cell of about twice the area changed the easiest direction's value by 0.15 eV on average (8% of the mean value), and by over 0.1 eV in 7 of 12, and the other direction's by 0.13 eV on average (6% of the mean value), and by over 0.1 eV in 3 of 11. One ordered boundary or interface at 0 K isn't a real one, which is more disordered and has many routes.", "lab_check": "This sort missed its lab check, of activation energies in metals. Differences between guests in one metal were off by 0.41 eV, or 148% of their measured size. Differences between metals' self-diffusion were off by 0.50 eV, or 54% of their measured size. Most guests' measurements are of the triple product, which includes segregation, and were compared with the route's top over the guest in the perfect crystal. The median of three of our higher-energy boundaries stood for a polycrystal. Each was taken in its easiest direction, though a real polycrystal needs the harder ones too.", "clean_boundary": {"method": "r²SCAN", "crystal": "fcc", "sigma": 3, "disorientation_deg": 60.0, "excess_volume_A": 0.0, "work_of_separation_J_m2": 4.87, "roomiest_hole_radius_A": 1.93, "roomiest_hole_radius_in_the_bulk_A": 1.92, "repeat_in_coincidence_cells": 1, "found_by": "A search of 3,887 trials on interatomic potentials, ranked by the learned PET-MAD, varied the grains' slide, the boundary's number of atoms and its repeat, at the crystal's composition. r²SCAN relaxed the lowest candidates, and this is the lowest of those that ended soundly, or the simplest that ties with it."}, "in_the_perfect_crystal": [{"defect": "Si on a site", "searched": {"PET-MAD": {"starts": 5, "forms": 1}, "r²SCAN": {"forms": 1}}, "forms": [{"form": "A", "Si": {"neighbours_A": {"Ir": [2.7, 2.7, 2.7, 2.7, 2.7, 2.7, 2.7, 2.7, 2.7, 2.7, 2.7, 2.7]}, "next_atom_beyond_those_A": 3.84, "Voronoi_volume_A3": 13.9, "from_the_nearest_Ir_site_A": 0.0, "Bader_charge_e": 1.0}, "over_the_lowest_form_eV": {"r²SCAN": 0.0}}], "lowest_form_over_the_lowest_state_of_Si_here_eV": {"r²SCAN": 0.0, "PBEsol": 0.0, "RPBE": 0.0}}, {"defect": "Si in place of Ir, with one Ir vacancy", "searched": {"PET-MAD": {"starts": 20, "forms": 4, "paths": 8}, "r²SCAN": {"forms": 3, "paths": 2}}, "forms": [{"form": "A", "Si": {"neighbours_A": {"Ir": [2.57, 2.57, 2.57, 2.58, 2.7, 2.7, 2.81, 2.81, 2.81, 2.81, 2.9]}, "next_atom_beyond_those_A": 3.66, "Voronoi_volume_A3": 15.2, "from_the_nearest_Ir_site_A": 0.22, "Bader_charge_e": 1.0}, "emptiest_Ir_site_before_it_was_emptied": {"neighbours_A": {"Ir": [2.72, 2.72, 2.72, 2.72, 2.72, 2.72, 2.72, 2.72, 2.72, 2.72, 2.72, 2.72]}, "next_atom_beyond_those_A": 3.84, "Voronoi_volume_A3": 14.2}, "nearest_atom_to_that_site_now_A": 2.5, "Si_to_that_A": 2.5, "over_the_lowest_form_eV": {"r²SCAN": 0.0}}, {"form": "B", "Si": {"neighbours_A": {"Ir": [2.63, 2.63, 2.64, 2.64, 2.64, 2.7, 2.7, 2.76, 2.76, 2.76, 2.76, 2.85]}, "next_atom_beyond_those_A": 3.75, "Voronoi_volume_A3": 14.0, "from_the_nearest_Ir_site_A": 0.13, "Bader_charge_e": 1.02}, "emptiest_Ir_site_before_it_was_emptied": {"neighbours_A": {"Ir": [2.72, 2.72, 2.72, 2.72, 2.72, 2.72, 2.72, 2.72, 2.72, 2.72, 2.72, 2.72]}, "next_atom_beyond_those_A": 3.84, "Voronoi_volume_A3": 14.2}, "nearest_atom_to_that_site_now_A": 2.67, "Si_to_that_A": 5.31, "over_the_lowest_form_eV": {"r²SCAN": 0.09}}], "lowest_form_over_the_lowest_state_of_Si_here_eV": {"r²SCAN": 1.51, "PBEsol": 1.73, "RPBE": 1.41}, "main_hops": [{"hop": 1, "between_forms": ["A", "A"], "atoms_that_move_A": [["Si", 2.29]], "Si_at_the_top": {"neighbours_A": {"Ir": [2.34, 2.35, 2.35, 2.35]}, "next_atom_beyond_those_A": 3.0, "Voronoi_volume_A3": 17.0, "Bader_charge_e": 1.72}, "top_over_its_two_ends_eV": {"r²SCAN": [0.1, 0.1]}, "top_over_the_lowest_form_eV": {"r²SCAN": 0.1}}, {"hop": 2, "between_forms": ["A", "A"], "atoms_that_move_A": [["Ir", 2.63]], "Ir_at_the_top": {"neighbours_A": {"Si": [2.27], "Ir": [2.48, 2.53, 2.69, 2.69, 2.79]}, "next_atom_beyond_those_A": 3.23, "Voronoi_volume_A3": 17.8, "Bader_charge_e": -0.45}, "top_over_its_two_ends_eV": {"r²SCAN": [1.7, 1.7]}, "top_over_the_lowest_form_eV": {"r²SCAN": 1.7}}], "lowest_route_in_any_direction": {"hops_in_a_repeat": 4, "repeat_A": 2.72, "highest_hop": 2, "migration_barrier_eV": {"r²SCAN": 1.7, "PBEsol": 1.87, "RPBE": 1.57}}}, {"defect": "Si as an interstitial, or on a site beside an interstitial Ir atom", "not_calculated": "The learned potential put this defect's forms, and any routes that it found, over 1 eV above another's."}], "at_the_boundary": [{"defect": "Si on a site", "searched": {"PET-MAD": {"starts": 15, "forms": 3}, "r²SCAN": {"forms": 3}}, "forms": [{"form": "A", "Si": {"height_A": 0.0, "neighbours_A": {"Ir": [2.69, 2.69, 2.69, 2.69, 2.7, 2.7, 2.7, 2.7, 2.7, 2.7, 2.7, 2.7]}, "next_atom_beyond_those_A": 3.84, "Voronoi_volume_A3": 13.9, "from_the_nearest_Ir_site_A": 0.0, "Bader_charge_e": 0.98}, "over_the_lowest_form_eV": {"r²SCAN": 0.0}}], "lowest_form_over_the_lowest_state_of_Si_here_eV": {"r²SCAN": 0.0, "PBEsol": 0.0, "RPBE": 0.0}}, {"defect": "Si in place of Ir, with one Ir vacancy", "searched": {"PET-MAD": {"starts": 59, "forms": 27, "paths": 75}, "r²SCAN": {"forms": 5, "paths": 4, "further_tops_looked_at": 1}}, "forms": [{"form": "A", "Si": {"height_A": 0.0, "neighbours_A": {"Ir": [2.56, 2.57, 2.57, 2.57, 2.7, 2.71, 2.8, 2.8, 2.82, 2.83, 2.92]}, "next_atom_beyond_those_A": 3.67, "Voronoi_volume_A3": 15.2, "from_the_nearest_Ir_site_A": 0.22, "Bader_charge_e": 0.99}, "emptiest_Ir_site_before_it_was_emptied": {"height_A": 0.0, "neighbours_A": {"Ir": [2.72, 2.72, 2.72, 2.72, 2.72, 2.72, 2.73, 2.73, 2.73, 2.73, 2.73, 2.73]}, "next_atom_beyond_those_A": 3.85, "Voronoi_volume_A3": 14.3}, "nearest_atom_to_that_site_now_A": 2.5, "Si_to_that_A": 2.5, "over_the_lowest_form_eV": {"r²SCAN": 0.0}}, {"form": "B", "Si": {"height_A": 2.04, "neighbours_A": {"Ir": [2.56, 2.57, 2.57, 2.57, 2.69, 2.69, 2.79, 2.8, 2.81, 2.82, 2.9]}, "next_atom_beyond_those_A": 3.67, "Voronoi_volume_A3": 15.1, "from_the_nearest_Ir_site_A": 0.23, "Bader_charge_e": 1.04}, "emptiest_Ir_site_before_it_was_emptied": {"height_A": 0.0, "neighbours_A": {"Ir": [2.72, 2.72, 2.72, 2.72, 2.72, 2.72, 2.73, 2.73, 2.73, 2.73, 2.73, 2.73]}, "next_atom_beyond_those_A": 3.85, "Voronoi_volume_A3": 14.3}, "nearest_atom_to_that_site_now_A": 2.5, "Si_to_that_A": 2.5, "over_the_lowest_form_eV": {"r²SCAN": 0.07}}, {"form": "C", "Si": {"height_A": 2.2, "neighbours_A": {"Ir": [2.54, 2.54, 2.55, 2.6, 2.69, 2.72, 2.79, 2.81, 2.81, 2.83, 2.91]}, "next_atom_beyond_those_A": 3.66, "Voronoi_volume_A3": 15.1, "from_the_nearest_Ir_site_A": 0.22, "Bader_charge_e": 1.05}, "emptiest_Ir_site_before_it_was_emptied": {"height_A": 2.23, "neighbours_A": {"Ir": [2.71, 2.71, 2.71, 2.72, 2.72, 2.72, 2.72, 2.72, 2.72, 2.73, 2.73, 2.73]}, "next_atom_beyond_those_A": 3.84, "Voronoi_volume_A3": 14.2}, "nearest_atom_to_that_site_now_A": 2.5, "Si_to_that_A": 2.5, "over_the_lowest_form_eV": {"r²SCAN": 0.1}}], "lowest_form_over_the_lowest_state_of_Si_here_eV": {"r²SCAN": 1.18, "PBEsol": 1.41, "RPBE": 1.12}, "main_hops": [{"hop": 1, "between_forms": ["C", "C"], "atoms_that_move_A": [["Si", 2.28]], "Si_at_the_top": {"height_A": 2.24, "neighbours_A": {"Ir": [2.33, 2.33, 2.35, 2.35]}, "next_atom_beyond_those_A": 3.0, "Voronoi_volume_A3": 16.9, "Bader_charge_e": 1.77}, "top_over_its_two_ends_eV": {"r²SCAN": [0.12, 0.12]}, "top_over_the_lowest_form_eV": {"r²SCAN": 0.22}}, {"hop": 2, "between_forms": ["C", "C"], "atoms_that_move_A": [["Ir", 2.57]], "Ir_at_the_top": {"height_A": 2.39, "neighbours_A": {"Si": [2.27], "Ir": [2.48, 2.53, 2.67, 2.67, 2.78]}, "next_atom_beyond_those_A": 3.18, "Voronoi_volume_A3": 17.6, "Bader_charge_e": -0.46}, "top_over_its_two_ends_eV": {"r²SCAN": [1.52, 1.52]}, "top_over_the_lowest_form_eV": {"r²SCAN": 1.62}}, {"hop": 3, "between_forms": ["C", "C"], "atoms_that_move_A": [["Ir", 2.56]], "Ir_at_the_top": {"height_A": 2.09, "neighbours_A": {"Si": [2.27], "Ir": [2.48, 2.53, 2.67, 2.67, 2.78]}, "next_atom_beyond_those_A": 3.2, "Voronoi_volume_A3": 17.6, "Bader_charge_e": -0.45}, "top_over_its_two_ends_eV": {"r²SCAN": [1.53, 1.53]}, "top_over_the_lowest_form_eV": {"r²SCAN": 1.63}}], "lowest_route_along_[1-10]": {"hops_in_a_repeat": 4, "repeat_A": {"[1-10]": 1.36, "[11-2]": 2.35}, "highest_hop": 3, "migration_barrier_eV": {"r²SCAN": 1.63, "PBEsol": 1.86, "RPBE": 1.54}}, "lowest_route_along_[11-2]": {"hops_in_a_repeat": 4, "repeat_A": {"[1-10]": 1.36, "[11-2]": 2.35}, "highest_hop": 3, "migration_barrier_eV": {"r²SCAN": 1.63, "PBEsol": 1.86, "RPBE": 1.54}}}, {"defect": "Si as an interstitial, or on a site beside an interstitial Ir atom", "not_calculated": "The learned potential put this defect's forms, and any routes that it found, over 1 eV above another's."}], "result": {"in the perfect crystal": {"carried_in_r²SCAN_by": "Si in place of Ir, with one Ir vacancy", "activation_energy_eV": {"r²SCAN": 3.21, "PBEsol": 3.6, "RPBE": 2.99}}, "along [1-10]": {"carried_in_r²SCAN_by": "Si in place of Ir, with one Ir vacancy", "activation_energy_eV": {"r²SCAN": 2.81, "PBEsol": 3.28, "RPBE": 2.66}}, "along [11-2]": {"carried_in_r²SCAN_by": "Si in place of Ir, with one Ir vacancy", "activation_energy_eV": {"r²SCAN": 2.81, "PBEsol": 3.28, "RPBE": 2.66}}, "segregation_energy_eV_negative_if_bound": {"r²SCAN": -0.12, "PBEsol": -0.13, "RPBE": -0.12}, "easiest_top_over_the_lowest_state_in_the_perfect_crystal_eV": {"r²SCAN": 2.69, "PBEsol": 3.14, "RPBE": 2.54}, "easiest_direction_less_the_perfect_crystal_eV": {"r²SCAN": -0.41, "PBEsol": -0.33, "RPBE": -0.33}, "agreement": "The methods agree on the sign. In r²SCAN, PBEsol and RPBE the activation energy is lower along the boundary. They span 0.08 eV, or 20% of the largest.", "with_the_segregation_energy_counted": {"about": "That difference plus the segregation energy is the change in the activation energy of the flux of Si, while it's dilute and in equilibrium with the perfect crystal. A strongly bound one soon fills its sites, and then gains less.", "easiest_direction_less_the_perfect_crystal_eV": {"r²SCAN": -0.53, "PBEsol": -0.46, "RPBE": -0.45}, "agreement": "The methods agree on the sign. In r²SCAN, PBEsol and RPBE that flux has a lower activation energy along the boundary. They span 0.08 eV, or 15% of the largest."}, "log10_rates": {"about": "The common logarithm of (kT/h) exp(−E/kT), per second, with that activation energy as E. The prefactor is assumed, and entropies and correlation are left out, so it may be off by a few powers of ten.", "at_100_C": {"easiest direction": {"r²SCAN": -25.1, "PBEsol": -31.4, "RPBE": -23.0, "spread": 8.4}, "perfect crystal": {"r²SCAN": -30.5, "PBEsol": -35.7, "RPBE": -27.5, "spread": 8.2}}, "at_400_C": {"easiest direction": {"r²SCAN": -7.9, "PBEsol": -11.4, "RPBE": -6.8, "spread": 4.6}, "perfect crystal": {"r²SCAN": -10.9, "PBEsol": -13.8, "RPBE": -9.2, "spread": 4.6}}}}, "structures": {"of": "Si in place of Ir, with one Ir vacancy, at the boundary, relaxed in r²SCAN", "cell_A": [[8.1564, -4.7091, 0.0], [8.1564, 4.7091, 0.0], [0.0, 0.0, 26.646]], "boundary_at_z_A": 13.32, "symbols": "Ir Ir Ir Ir Ir Ir Ir Ir Ir Ir Ir Ir Ir Ir Ir Ir Ir Ir Ir Ir Ir Ir Ir Ir Ir Ir Ir Ir Ir Ir Ir Ir Ir Ir Ir Ir Ir Ir Ir Ir Ir Ir Ir Ir Ir Ir Ir Ir Ir Ir Ir Ir Ir Ir Ir Ir Ir Ir Ir Ir Ir Ir Ir Ir Ir Ir Ir Ir Ir Ir Ir Ir Ir Ir Ir Ir Ir Ir Ir Ir Ir Ir Ir Ir Ir Ir Ir Ir Ir Ir Ir Ir Ir Ir Ir Ir Ir Ir Ir Ir Ir Ir Ir Ir Ir Ir Ir Ir Ir Ir Ir Ir Ir Ir Ir Ir Ir Ir Ir Ir Ir Ir Ir Ir Ir Ir Ir Ir Ir Ir Ir Ir Ir Ir Ir Ir Ir Ir Ir Ir Ir Ir Si", "lowest_form_A": [[0.68, 1.18, 0.0], [3.4, 1.18, 0.0], [4.76, 3.53, 0.0], [4.76, -1.18, 0.0], [6.12, 1.18, 0.0], [7.48, 3.53, 0.0], [7.48, -1.18, 0.0], [8.84, 1.18, 0.0], [10.2, 3.53, 0.0], [10.2, -1.18, 0.0], [11.56, 1.18, 0.0], [14.27, 1.18, 0.0], [2.04, 0.39, 2.23], [2.04, 1.96, 4.45], [0.68, 1.18, 6.67], [2.04, 0.4, 8.9], [2.04, 1.94, 11.15], [2.04, 1.94, 15.5], [2.04, 0.4, 17.74], [0.68, 1.18, 19.97], [2.04, 1.96, 22.2], [2.04, 0.39, 24.42], [4.76, 0.39, 2.23], [4.76, 1.96, 4.44], [3.4, 1.18, 6.67], [4.75, 0.4, 8.9], [4.74, 1.95, 11.13], [4.74, 1.95, 15.51], [4.75, 0.4, 17.75], [3.4, 1.18, 19.97], [4.76, 1.96, 22.2], [4.76, 0.39, 24.41], [6.12, 2.75, 2.24], [6.12, 4.32, 4.45], [4.75, 3.53, 6.68], [6.12, 2.75, 8.9], [6.12, 4.31, 11.11], [4.75, 3.51, 13.32], [6.12, 4.31, 15.54], [6.12, 2.75, 17.74], [4.76, 3.53, 19.97], [6.12, 4.32, 22.2], [6.12, 2.75, 24.41], [6.12, -1.96, 2.24], [6.12, -0.4, 4.45], [4.76, -1.18, 6.68], [6.11, -1.96, 8.9], [6.09, -0.38, 11.12], [4.75, -1.15, 13.32], [6.09, -0.39, 15.53], [6.11, -1.96, 17.75], [4.76, -1.18, 19.97], [6.12, -0.4, 22.2], [6.12, -1.96, 24.41], [7.48, 0.39, 2.24], [7.48, 1.96, 4.45], [6.12, 1.18, 6.67], [7.47, 0.39, 8.9], [7.48, 1.96, 11.11], [6.09, 1.17, 13.32], [7.48, 1.96, 15.53], [7.47, 0.39, 17.74], [6.12, 1.18, 19.98], [7.48, 1.96, 22.2], [7.48, 0.39, 24.41], [8.84, 2.75, 2.24], [8.84, 4.32, 4.45], [7.47, 3.53, 6.68], [8.84, 2.74, 8.9], [8.85, 4.33, 11.12], [7.48, 3.55, 13.32], [8.85, 4.33, 15.52], [8.84, 2.74, 17.75], [7.47, 3.53, 19.96], [8.84, 4.32, 22.2], [8.84, 2.75, 24.41], [8.84, -1.96, 2.23], [8.84, -0.39, 4.45], [7.48, -1.18, 6.68], [8.84, -1.96, 8.9], [8.83, -0.41, 11.11], [7.49, -1.18, 13.32], [8.83, -0.41, 15.53], [8.84, -1.96, 17.75], [7.48, -1.18, 19.96], [8.84, -0.39, 22.2], [8.84, -1.96, 24.41], [10.2, 0.39, 2.24], [10.2, 1.96, 4.45], [8.84, 1.18, 6.68], [10.2, 0.38, 8.9], [10.2, 1.97, 11.12], [8.84, 1.18, 13.32], [10.2, 1.96, 15.53], [10.2, 0.38, 17.74], [8.84, 1.18, 19.96], [10.2, 1.96, 22.2], [10.2, 0.39, 24.41], [11.56, 2.75, 2.24], [11.56, 4.32, 4.45], [10.2, 3.53, 6.67], [11.55, 2.75, 8.9], [11.55, 4.34, 11.13], [10.2, 3.6, 13.32], [11.55, 4.34, 15.51], [11.55, 2.75, 17.74], [10.2, 3.53, 19.98], [11.56, 4.32, 22.2], [11.55, 2.75, 24.41], [11.56, -1.96, 2.23], [11.56, -0.39, 4.45], [10.2, -1.18, 6.67], [11.56, -1.96, 8.89], [11.56, -0.42, 11.12], [10.2, -1.23, 13.32], [11.56, -0.42, 15.52], [11.56, -1.96, 17.76], [10.2, -1.18, 19.98], [11.56, -0.39, 22.2], [11.55, -1.96, 24.41], [12.92, 0.39, 2.24], [12.91, 1.96, 4.45], [11.56, 1.18, 6.68], [12.92, 0.39, 8.9], [12.91, 1.96, 11.11], [11.55, 1.17, 13.32], [12.91, 1.96, 15.53], [12.92, 0.39, 17.74], [11.56, 1.18, 19.96], [12.91, 1.96, 22.2], [12.91, 0.39, 24.41], [15.63, 0.39, 2.23], [15.63, 1.96, 4.45], [14.28, 1.18, 6.67], [15.64, 0.4, 8.9], [15.64, 1.96, 11.13], [14.3, 1.16, 13.32], [15.64, 1.96, 15.51], [15.64, 0.4, 17.74], [14.28, 1.18, 19.98], [15.63, 1.96, 22.2], [15.63, 0.39, 24.41], [0.9, 1.19, 13.32]], "top_of_the_easiest_route_A": [[0.68, 1.18, 0.0], [3.4, 1.18, 0.0], [4.76, 3.53, 0.0], [4.76, -1.18, 0.0], [6.12, 1.18, 0.0], [7.48, 3.53, 0.0], [7.48, -1.18, 0.0], [8.84, 1.18, 0.0], [10.2, 3.53, 0.0], [10.2, -1.18, 0.0], [11.56, 1.18, 0.0], [14.27, 1.18, 0.0], [2.03, 0.39, 2.23], [2.02, 1.95, 4.43], [0.67, 1.17, 6.66], [2.04, 0.38, 8.88], [0.7, 1.19, 13.3], [2.06, 1.98, 15.53], [2.06, 0.41, 17.75], [0.7, 1.19, 19.98], [2.05, 1.97, 22.21], [2.05, 0.4, 24.42], [4.75, 0.39, 2.23], [4.75, 1.95, 4.43], [3.38, 1.16, 6.64], [4.75, 0.39, 8.89], [3.45, 1.22, 13.31], [4.79, 1.98, 15.54], [4.78, 0.4, 17.76], [3.41, 1.18, 19.98], [4.77, 1.97, 22.2], [4.76, 0.4, 24.42], [6.11, 2.74, 2.23], [6.1, 4.31, 4.44], [4.74, 3.52, 6.65], [6.08, 2.74, 8.92], [6.05, 4.28, 11.11], [4.8, 3.55, 13.39], [6.17, 4.34, 15.58], [6.14, 2.76, 17.76], [4.78, 3.54, 19.98], [6.13, 4.32, 22.21], [6.12, 2.75, 24.42], [6.11, -1.97, 2.23], [6.11, -0.4, 4.44], [4.74, -1.18, 6.67], [6.1, -1.97, 8.9], [6.11, -0.37, 11.1], [4.78, -1.15, 13.31], [6.15, -0.38, 15.55], [6.14, -1.95, 17.75], [4.78, -1.17, 19.98], [6.13, -0.39, 22.21], [6.12, -1.96, 24.41], [7.47, 0.39, 2.23], [7.47, 1.95, 4.45], [6.1, 1.17, 6.67], [7.45, 0.39, 8.9], [7.42, 1.92, 11.1], [6.14, 1.19, 13.31], [7.5, 1.97, 15.55], [7.5, 0.41, 17.77], [6.13, 1.18, 19.98], [7.49, 1.97, 22.21], [7.48, 0.4, 24.42], [8.83, 2.74, 2.23], [8.82, 4.31, 4.45], [7.46, 3.52, 6.68], [8.82, 2.73, 8.9], [8.83, 4.29, 11.1], [7.48, 3.53, 13.31], [8.86, 4.33, 15.55], [8.86, 2.76, 17.75], [7.49, 3.54, 19.98], [8.85, 4.32, 22.21], [8.84, 2.75, 24.42], [8.83, -1.97, 2.23], [8.82, -0.4, 4.43], [7.45, -1.18, 6.65], [8.83, -1.96, 8.88], [8.93, -0.4, 11.09], [7.51, -1.17, 13.32], [8.86, -0.38, 15.54], [8.86, -1.95, 17.75], [7.49, -1.17, 19.98], [8.85, -0.39, 22.21], [8.84, -1.96, 24.42], [10.19, 0.39, 2.23], [10.18, 1.96, 4.44], [8.82, 1.16, 6.67], [10.19, 0.38, 8.9], [10.22, 1.94, 11.1], [8.87, 1.18, 13.31], [10.22, 1.98, 15.55], [10.22, 0.4, 17.76], [8.85, 1.19, 19.98], [10.21, 1.97, 22.21], [10.2, 0.4, 24.42], [11.55, 2.74, 2.23], [11.54, 4.31, 4.43], [10.18, 3.51, 6.65], [11.54, 2.73, 8.9], [11.6, 4.41, 11.09], [10.22, 3.56, 13.32], [11.58, 4.33, 15.54], [11.58, 2.76, 17.76], [10.21, 3.54, 19.98], [11.57, 4.32, 22.21], [11.56, 2.75, 24.42], [11.55, -1.97, 2.23], [11.54, -0.39, 4.43], [10.18, -1.18, 6.64], [11.54, -1.97, 8.78], [11.81, -1.82, 11.24], [10.26, -1.16, 13.31], [11.58, -0.37, 15.54], [11.57, -1.95, 17.76], [10.21, -1.17, 19.98], [11.57, -0.39, 22.2], [11.56, -1.96, 24.42], [12.91, 0.39, 2.23], [12.9, 1.96, 4.45], [11.54, 1.17, 6.67], [12.89, 0.37, 8.92], [12.85, 1.93, 11.1], [11.57, 1.19, 13.31], [12.94, 1.98, 15.54], [12.93, 0.4, 17.76], [11.57, 1.19, 19.98], [12.93, 1.97, 22.21], [12.92, 0.4, 24.42], [15.63, 0.39, 2.23], [15.61, 1.95, 4.45], [14.26, 1.16, 6.68], [15.61, 0.38, 8.89], [15.61, 1.96, 11.1], [14.28, 1.18, 13.31], [15.66, 1.98, 15.55], [15.66, 0.41, 17.77], [14.29, 1.19, 19.98], [15.65, 1.97, 22.21], [15.64, 0.4, 24.42], [1.7, 1.76, 10.98]]}, "run_times": ["search for forms and paths on the learned potential PET-MAD, 13 runs (107 to 144 atoms): 2 to 817 s each on 8 vCPUs (AMD EPYC, Intel Xeon).", "search for forms and paths on the learned potential PET-MAD, 2 runs (143 to 145 atoms): 347 to 851 s each on 16 vCPUs (AMD EPYC, Intel Xeon).", "force constants on the learned potential PET-MAD, from which DFT's optimiser starts, 9 runs (143 to 144 atoms): 38 to 151 s each on 8 vCPUs (AMD EPYC, Intel Xeon).", "r²SCAN relaxations of forms, paths and saddles in the DFT code, 10 runs (143 to 144 atoms): 14 to 52 s each on one H100.", "r²SCAN single point, with a search for lower electronic states, in the DFT code, 8 runs (108 to 144 atoms): 43 to 82 s each on one H100.", "PBEsol stresses of the perfect crystal, for its lattice, in the DFT code (1 atoms): 5 s on 16 vCPUs (AMD EPYC).", "PBEsol single point, with a search for lower electronic states, in the DFT code, 4 runs (143 to 144 atoms): 25 to 31 s each on one H100.", "RPBE stresses of the perfect crystal, for its lattice, in the DFT code (1 atoms): 5 s on 16 vCPUs (AMD EPYC).", "RPBE single point, with a search for lower electronic states, in the DFT code, 4 runs (143 to 144 atoms): 26 to 30 s each on one H100.", "r²SCAN single point, with a search for lower electronic states, in the DFT code, 2 runs (108 to 144 atoms): 49 to 61 s each on one H200.", "PBEsol single point, with a search for lower electronic states, in the DFT code (144 atoms): 27 s on one H200.", "RPBE single point, with a search for lower electronic states, in the DFT code (144 atoms): 25 s on one H200.", "r²SCAN relaxations of forms, paths and saddles in the DFT code, 5 runs (107 to 108 atoms): 547 to 1,290 s each on 8 vCPUs (AMD EPYC, Intel Xeon).", "PBEsol single point, with a search for lower electronic states, in the DFT code, 4 runs (107 to 108 atoms): 218 to 310 s each on 8 vCPUs (AMD EPYC, AMD EPYC 9755, Intel Xeon, Intel Xeon 6975P-C).", "RPBE single point, with a search for lower electronic states, in the DFT code, 4 runs (107 to 108 atoms): 169 to 258 s each on 8 vCPUs (AMD EPYC, AMD EPYC 9755).", "r²SCAN single point, with a search for lower electronic states, in the DFT code, 4 runs (107 atoms): 375 to 404 s each on 16 vCPUs (AMD EPYC)."]}